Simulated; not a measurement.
{"material": "I4/mmm Ba₂HfS₄(001) on Fm-3m PbS(100)", "family": "junctions of semiconductors and insulators", "design": {"substrate": "PbS", "film": "Ba2HfS4", "fit": 1}, "method": "One abrupt interface between two stoichiometric slabs in vacuum, at 0 K, with the film strained to the substrate. Indices are on the axes of each space group's standard setting. Each crystal was relaxed beforehand in r²SCAN+rVV10 in VASP. The learned potential PET-MAD ranked its faces and endings, and with D3 chose the arrangement, and but for magnetic metals and some other magnets set the film's thinning and inner displacements and each slab's far face, which DFT holds as they are. r²SCAN+rVV10 in our DFT code (PAW, 480 eV, dipole correction) relaxed up to 6 Å on each side of the interface, and the same atoms of each slab alone, for up to three pairs of endings. The values are those of the pair with the highest work of separation less the cost of its two cuts, which is the potential's less what the bare slabs gain in DFT. Band edges are those of the unstrained bulk crystals in HSE06, plus any spin–orbit shift, lined up by the atoms' potentials in each slab's middle, and followed to the interface along any field there. The spin–orbit shifts of PbS are HSE06's own, on that build. They're how far the whole zone's edges move, against the mean potential, when the coupling is turned on. The spin–orbit shifts of Ba₂HfS₄ are from r²SCAN in VASP.", "check_against_measurements": {"summary": "The valence offsets were compared with published measurements on 103 pairs, whatever face was measured, and the conduction offsets on 40, many of them derived from measured gaps. They were 0.91 and 0.93 eV off (root mean square). Half of the valence offsets were within 0.38 eV, but 19 missed by over 1 eV, and the worst by 3.9 eV. Sorted afterwards, those with a face that is said to be made neutral by a partly filled plane, or with a warning of a field, did no better than predicting no change, and those with a gap of over 6 eV were about 1.2 eV off. The work and the dipole are unchecked. About a fifth of the library was added after this comparison: most of its magnets, ordered alloys and semimetals, every crystal of over 24 atoms, and those with Pr, Nd or a noble gas.", "properties": {"valence offset": {"bar": "missed, with a mean error in a change of 0.92 eV, against a bar of 0.35 and 1.76 for predicting no change", "least_change_taken_as_resolved": "0.95 eV"}, "conduction offset": {"bar": "missed, with a mean error in a change of 0.70 eV, against a bar of 0.35 and 1.42 for predicting no change", "least_change_taken_as_resolved": "0.95 eV"}}}, "known_limit": "Our DFT code often warns that a k-mesh, which is shifted off Γ, lacks the crystal's symmetry. For 107 bulk crystals with that warning, the HSE06 gaps were within 0.1 eV of VASP's. Its effect on the slabs is untested.", "warnings": ["Nothing tests how far the two crystals would react in time, or whether this interface could be grown. Other faces, endings or oxygen contents can give very different values."], "caution": "Some of these results are doubtful; see the notes after them.", "substrate": {"formula": "PbS", "space_group": "Fm-3m", "lattice_lengths_A": [5.944, 5.944, 5.944], "face": "(100)", "cells_in_the_ending": 1, "outer_planes_before_relaxing": "PbS, PbS at 3.0 Å", "on_the_relaxed_bare_face": "each element's outermost atom lies at a depth of 0.0 Å for Pb and 0.0 Å for S", "hse06_gap_eV": 0.3, "r2scan_rvv10_gap_without_spin_orbit_coupling_eV": 0.59, "spin_orbit_coupling_included": true, "bare_ionisation_energy_eV": 4.41, "bare_electron_affinity_eV": 4.1}, "film": {"formula": "Ba2HfS4", "space_group": "I4/mmm", "lattice_lengths_A": [4.922, 4.922, 15.737], "face": "(001)", "cells_in_the_ending": 1, "outer_planes_before_relaxing": "S, Ba at 0.3 Å, HfS₂ at 2.6 Å", "on_the_relaxed_bare_face": "each element's outermost atom lies at a depth of 0.0 Å for S, 0.1 Å for Ba and 2.6 Å for Hf", "note": "The lattice lengths are the unstrained crystal's, and the bare levels the strained film's.", "hse06_gap_eV": 1.62, "r2scan_rvv10_gap_without_spin_orbit_coupling_eV": 1.15, "spin_orbit_coupling_included": true, "bare_ionisation_energy_eV": 4.04, "bare_electron_affinity_eV": 2.42}, "fit": "4 cells of Ba₂HfS₄(001) on 5 of PbS(100), with [100] along [01-3], in 88.3 Å² and 164 atoms; the film is strained by −4.5% and −4.5% in the plane and +2.7% along its normal", "values": {"valence_offset_eV": -0.42, "conduction_offset_eV": 0.9, "work_of_separation_J_per_m2": 0.49, "shortest_distance_across_A": 2.79, "interface_dipole_eV": -0.78, "alignment": "straddling (type I), with the lower conduction edge in PbS and the higher valence edge in PbS"}, "standard_errors": {}, "definitions": {"valence_offset_eV": "The film's valence edge less the substrate's.", "conduction_offset_eV": "The film's conduction edge less the substrate's.", "work_of_separation_J_per_m2": "The energy to part the interface into two relaxed slabs, with the film still strained.", "shortest_distance_across_A": "The shortest distance between an atom of the substrate and one of the film.", "interface_dipole_eV": "How far joining raises the film's levels against the substrate's, from where a common vacuum level puts them."}, "search": ["the learned potential PET-MAD, with D3's dispersion, relaxed 32 placings, and has a work of separation of 0.48 J/m² for this one", "PbS ends, before relaxing and in one cell of its face, in PbS, PbS at 3.0 Å", "Ba₂HfS₄ ends, before relaxing and in one cell of its face, in S, Ba at 0.3 Å, HfS₂ at 2.6 Å"], "other_endings": [], "bonding": "shortest distance across 2.79 Å (S–Pb, the film's atom first); contacts within 1.17 times their covalent radii and 0.7 Å of both atoms' shortest: S–Pb 1.1 per nm² at 2.79 Å, Ba–S 4.5 per nm² at 3.48–3.51 Å, Ba–Pb 4.5 per nm² at 3.74–3.77 Å", "structure": {"cell_A": [[4.203, 8.407, 0.0], [-8.407, 4.203, 0.0], [0.0, 0.0, 60.48]], "symbols": "Pb S Pb S Pb S Pb S Pb S Pb S Pb S Pb S Pb S Pb S Pb S Pb S Pb S Pb S Pb S Pb S Pb S Pb S Pb S Pb S Pb S Pb S Pb S Pb S Pb S Pb S Pb S Pb S Pb S Pb S Pb S Pb S Pb S Pb S Pb S Pb S Pb S Pb S Pb S Pb S S Ba Hf S S Ba S S Ba Hf S S Ba S S Ba Hf S S Ba S S Ba Hf S S Ba S S Ba Hf S S Ba S S Ba Hf S S Ba S S Ba Hf S S Ba S S Ba Hf S S Ba S S Ba Hf S S Ba S S Ba Hf S S Ba S S Ba Hf S S Ba S S Ba Hf S S Ba S", "substrate_atoms": 80, "positions_from_the_learned_potential_A": [[-2.1, 6.31, 7.51], [-4.2, 4.21, 7.56], [-4.2, 4.2, 10.33], [-2.1, 6.3, 10.29], [-2.1, 6.3, 13.44], [-4.2, 4.2, 13.44], [-4.2, 4.2, 16.41], [-2.1, 6.3, 16.41], [-2.1, 6.3, 19.39], [-4.2, 4.2, 19.39], [-4.2, 4.2, 22.36], [-2.1, 6.3, 22.36], [-2.18, 6.33, 25.44], [-4.24, 4.2, 25.53], [-4.34, 4.06, 28.26], [-2.14, 6.29, 28.29], [-2.1, 10.51, 7.51], [-4.2, 8.41, 7.56], [-4.2, 8.4, 10.33], [-2.1, 10.51, 10.29], [-2.1, 10.51, 13.44], [-4.2, 8.41, 13.44], [-4.2, 8.41, 16.41], [-2.1, 10.51, 16.41], [-2.1, 10.51, 19.39], [-4.2, 8.41, 19.39], [-4.2, 8.41, 22.36], [-2.1, 10.51, 22.36], [-2.13, 10.44, 25.44], [-4.21, 8.4, 25.33], [-4.22, 8.39, 28.58], [-2.1, 10.47, 28.29], [-6.3, 6.31, 7.51], [-8.4, 4.21, 7.56], [-4.2, 12.61, 10.33], [-6.3, 6.3, 10.29], [-6.3, 6.3, 13.44], [0.0, 0.0, 13.44], [0.0, 0.0, 16.41], [-6.3, 6.3, 16.41], [-6.3, 6.3, 19.39], [0.0, 0.0, 19.39], [0.0, 0.0, 22.36], [-6.3, 6.3, 22.36], [-6.29, 6.37, 25.44], [-8.37, 4.2, 25.53], [-8.28, 4.33, 28.27], [-6.32, 6.31, 28.29], [2.11, 6.31, 7.51], [0.01, 4.21, 7.56], [0.0, 4.2, 10.33], [2.11, 6.3, 10.29], [2.1, 6.3, 13.44], [0.0, 4.2, 13.44], [0.0, 4.2, 16.41], [2.1, 6.3, 16.41], [2.1, 6.3, 19.39], [0.0, 4.2, 19.39], [0.0, 4.2, 22.36], [2.1, 6.3, 22.36], [2.17, 6.28, 25.43], [-0.0, 4.24, 25.54], [-0.13, 4.36, 28.28], [2.11, 6.3, 28.29], [-2.1, 2.1, 7.51], [0.01, 8.41, 7.56], [0.0, 8.4, 10.33], [-2.1, 2.1, 10.29], [-2.1, 2.1, 13.44], [0.0, 8.41, 13.44], [0.0, 8.41, 16.41], [-2.1, 2.1, 16.41], [-2.1, 2.1, 19.39], [0.0, 8.41, 19.39], [0.0, 8.41, 22.36], [-2.1, 2.1, 22.36], [-2.1, 2.11, 25.42], [0.0, 8.37, 25.52], [0.13, 8.3, 28.25], [-2.1, 2.09, 28.13], [-2.13, 2.04, 52.97], [-1.08, 9.4, 52.59], [-2.14, 2.04, 50.39], [-4.24, 3.09, 50.34], [1.02, 8.34, 50.34], [-1.08, 9.4, 48.01], [-2.13, 2.04, 47.74], [-1.08, 9.4, 44.89], [-2.13, 2.05, 44.62], [-1.08, 9.4, 42.28], [1.02, 8.35, 42.28], [-4.23, 3.09, 42.28], [-4.23, 8.35, 39.94], [-1.08, 9.4, 39.66], [-2.13, 2.04, 36.81], [-1.08, 9.4, 36.54], [-4.23, 8.35, 34.32], [-1.89, 7.84, 33.99], [-3.73, 10.7, 34.0], [-1.2, 9.57, 31.53], [-4.24, 8.36, 31.31], [-0.03, 6.24, 52.97], [-3.18, 5.2, 52.59], [-0.04, 6.24, 50.39], [-2.14, 7.29, 50.34], [-1.08, 4.14, 50.34], [-3.18, 5.2, 48.01], [-0.03, 6.25, 47.74], [-3.18, 5.2, 44.89], [-0.03, 6.25, 44.62], [-3.19, 5.2, 42.28], [-1.08, 4.15, 42.28], [-2.13, 7.3, 42.28], [-6.34, 4.15, 39.94], [-3.18, 5.19, 39.66], [-0.03, 6.25, 36.81], [-3.18, 5.2, 36.54], [-6.34, 4.15, 34.12], [-4.51, 2.57, 34.1], [-4.74, 6.0, 34.0], [-3.04, 5.31, 31.54], [-6.34, 4.16, 31.51], [-6.33, 4.14, 52.97], [3.12, 7.3, 52.59], [-6.34, 4.14, 50.39], [-0.03, 0.99, 50.34], [-3.18, 10.44, 50.34], [3.12, 7.3, 48.01], [-6.34, 4.14, 47.74], [3.12, 7.3, 44.89], [-6.34, 4.15, 44.62], [3.12, 7.3, 42.28], [-3.18, 10.45, 42.28], [-0.03, 0.99, 42.28], [-0.03, 6.25, 39.94], [3.12, 7.3, 39.66], [-6.34, 4.14, 36.81], [3.12, 7.3, 36.54], [-0.03, 6.24, 34.12], [1.83, 4.65, 34.01], [1.55, 8.07, 34.11], [2.96, 7.22, 31.53], [-0.03, 6.23, 31.51], [-4.23, 8.35, 52.97], [1.02, 3.09, 52.59], [-4.24, 8.35, 50.39], [2.07, 5.19, 50.34], [-5.28, 6.24, 50.34], [1.02, 3.1, 48.01], [-4.24, 8.35, 47.74], [1.02, 3.09, 44.89], [-4.23, 8.35, 44.62], [1.02, 3.09, 42.28], [-5.29, 6.25, 42.28], [2.07, 5.2, 42.28], [-2.13, 2.04, 39.94], [1.02, 3.09, 39.66], [-4.24, 8.35, 36.81], [1.02, 3.1, 36.54], [-2.14, 2.04, 34.08], [0.24, 1.52, 34.1], [-1.61, 4.42, 34.1], [1.11, 2.95, 31.54], [-2.14, 2.04, 31.55]], "relaxed_positions_A": [[-2.1, 6.31, 7.51], [-4.2, 4.21, 7.56], [-4.2, 4.2, 10.33], [-2.1, 6.3, 10.29], [-2.1, 6.3, 13.44], [-4.2, 4.2, 13.44], [-4.2, 4.2, 16.41], [-2.1, 6.3, 16.41], [-2.1, 6.3, 19.39], [-4.2, 4.2, 19.39], [-4.2, 4.2, 22.36], [-2.1, 6.3, 22.36], [-2.17, 6.32, 25.44], [-4.25, 4.19, 25.5], [-4.33, 4.07, 28.25], [-2.14, 6.29, 28.3], [-2.1, 10.51, 7.51], [-4.2, 8.41, 7.56], [-4.2, 8.4, 10.33], [-2.1, 10.51, 10.29], [-2.1, 10.51, 13.44], [-4.2, 8.41, 13.44], [-4.2, 8.41, 16.41], [-2.1, 10.51, 16.41], [-2.1, 10.51, 19.39], [-4.2, 8.41, 19.39], [-4.2, 8.41, 22.36], [-2.1, 10.51, 22.36], [-2.13, 10.44, 25.43], [-4.21, 8.4, 25.34], [-4.21, 8.39, 28.53], [-2.1, 10.46, 28.29], [-6.3, 6.31, 7.51], [-8.4, 4.21, 7.56], [-4.2, 12.61, 10.33], [-6.3, 6.3, 10.29], [-6.3, 6.3, 13.44], [0.0, 0.0, 13.44], [0.0, 0.0, 16.41], [-6.3, 6.3, 16.41], [-6.3, 6.3, 19.39], [0.0, 0.0, 19.39], [0.0, 0.0, 22.36], [-6.3, 6.3, 22.36], [-6.29, 6.37, 25.44], [-8.37, 4.2, 25.5], [-8.29, 4.32, 28.26], [-6.32, 6.32, 28.3], [2.11, 6.31, 7.51], [0.01, 4.21, 7.56], [0.0, 4.2, 10.33], [2.11, 6.3, 10.29], [2.1, 6.3, 13.44], [0.0, 4.2, 13.44], [0.0, 4.2, 16.41], [2.1, 6.3, 16.41], [2.1, 6.3, 19.39], [0.0, 4.2, 19.39], [0.0, 4.2, 22.36], [2.1, 6.3, 22.36], [2.17, 6.28, 25.43], [-0.01, 4.24, 25.5], [-0.12, 4.35, 28.27], [2.12, 6.3, 28.29], [-2.1, 2.1, 7.51], [0.01, 8.41, 7.56], [0.0, 8.4, 10.33], [-2.1, 2.1, 10.29], [-2.1, 2.1, 13.44], [0.0, 8.41, 13.44], [0.0, 8.41, 16.41], [-2.1, 2.1, 16.41], [-2.1, 2.1, 19.39], [0.0, 8.41, 19.39], [0.0, 8.41, 22.36], [-2.1, 2.1, 22.36], [-2.1, 2.11, 25.41], [0.0, 8.37, 25.49], [0.13, 8.31, 28.24], [-2.1, 2.09, 28.12], [-2.13, 2.04, 52.95], [-1.09, 9.4, 52.57], [-2.14, 2.04, 50.37], [-4.24, 3.09, 50.32], [1.02, 8.34, 50.32], [-1.08, 9.4, 48.0], [-2.14, 2.04, 47.72], [-1.09, 9.4, 44.87], [-2.14, 2.05, 44.6], [-1.09, 9.4, 42.26], [1.02, 8.35, 42.26], [-4.24, 3.1, 42.26], [-4.24, 8.35, 39.92], [-1.09, 9.4, 39.65], [-2.14, 2.04, 36.8], [-1.08, 9.4, 36.52], [-4.24, 8.35, 34.29], [-1.89, 7.84, 34.01], [-3.73, 10.7, 34.02], [-1.18, 9.54, 31.54], [-4.24, 8.36, 31.32], [-0.03, 6.25, 52.95], [-3.19, 5.2, 52.57], [-0.04, 6.25, 50.37], [-2.14, 7.3, 50.32], [-1.08, 4.14, 50.32], [-3.19, 5.2, 48.0], [-0.04, 6.25, 47.72], [-3.19, 5.2, 44.87], [-0.03, 6.25, 44.6], [-3.19, 5.2, 42.26], [-1.09, 4.15, 42.26], [-2.14, 7.3, 42.26], [-6.34, 4.15, 39.92], [-3.19, 5.2, 39.65], [-0.03, 6.25, 36.8], [-3.19, 5.2, 36.52], [-6.34, 4.15, 34.07], [-4.51, 2.57, 34.09], [-4.75, 6.0, 34.02], [-3.05, 5.3, 31.54], [-6.34, 4.15, 31.49], [-6.34, 4.14, 52.95], [3.12, 7.3, 52.57], [-6.34, 4.14, 50.37], [-0.04, 0.99, 50.32], [-3.18, 10.45, 50.32], [3.12, 7.3, 48.0], [-6.34, 4.15, 47.72], [3.12, 7.3, 44.87], [-6.34, 4.15, 44.6], [3.12, 7.3, 42.26], [-3.19, 10.45, 42.26], [-0.03, 0.99, 42.26], [-0.03, 6.25, 39.92], [3.12, 7.3, 39.65], [-6.34, 4.15, 36.8], [3.12, 7.3, 36.52], [-0.03, 6.25, 34.07], [1.82, 4.66, 34.02], [1.54, 8.08, 34.09], [2.99, 7.21, 31.54], [-0.03, 6.24, 31.49], [-4.24, 8.35, 52.95], [1.02, 3.09, 52.57], [-4.24, 8.35, 50.37], [2.06, 5.19, 50.32], [-5.29, 6.24, 50.32], [1.02, 3.1, 48.0], [-4.24, 8.35, 47.72], [1.02, 3.1, 44.87], [-4.24, 8.35, 44.6], [1.02, 3.1, 42.26], [-5.29, 6.25, 42.26], [2.07, 5.2, 42.26], [-2.14, 2.05, 39.92], [1.02, 3.09, 39.65], [-4.24, 8.35, 36.8], [1.02, 3.1, 36.52], [-2.14, 2.05, 34.05], [0.23, 1.52, 34.09], [-1.61, 4.42, 34.09], [1.11, 2.97, 31.54], [-2.14, 2.04, 31.53]], "largest_force_eV_per_A": 0.065}, "notes_on_the_results": {"warnings": ["Spin–orbit coupling may close or invert PbS's gap, so its edges may be out by a few tenths of an eV.", "In the slab of Ba₂HfS₄, the elements' potentials have shifted from the bulk's by amounts that differ by 0.59 eV, and their mean places its edges.", "The comparison with measurements had no search of the whole zone, and took every spin–orbit shift from r²SCAN, so it doesn't test how the edges of PbS are found here."]}, "run_times": ["structure search with the learned potential PET-MAD and D3 (164 atoms): 307 s on 16 vCPUs (AMD EPYC).", "r²SCAN+rVV10 potentials and edges of a bulk crystal in our DFT code, 2 runs (2 to 7 atoms): 5 to 10 s each on 16 vCPUs (AMD EPYC).", "HSE06 band edges of a bulk crystal in our DFT code, 2 runs (2 to 7 atoms): 8 to 9 s each on 16 vCPUs (AMD EPYC).", "r²SCAN+rVV10 relaxation of a slab in our DFT code, 3 runs (80 to 164 atoms): 26 to 258 s each on 16 vCPUs (AMD EPYC).", "r²SCAN+rVV10 single point of a slab in our DFT code, 3 runs (80 to 164 atoms): 14 to 132 s each on 16 vCPUs (AMD EPYC).", "HSE06 band edges of PbS, at listed points and over the zone, in our DFT code (2 atoms): 9 s on 16 vCPUs (AMD EPYC).", "HSE06 band edges of PbS over the zone, without and with spin–orbit coupling, each started from r²SCAN, in our DFT code (2 atoms): 54 s on 16 vCPUs (Intel Xeon).", "HSE06 band edges of Ba₂HfS₄, at listed points and over the zone, in our DFT code (7 atoms): 13 s on 16 vCPUs (AMD EPYC)."]}